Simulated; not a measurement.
{"formula": "CsNiUSe3", "space_group": "Cmcm", "property": "plasma frequency and Fermi velocity", "method": {"name": "r²SCAN+rVV10", "program": "The DFT code and BoltzTraP2 26.3.1", "known_error": "In our tests on 28 metals, its plasma frequencies missed the measured ones by 13% in the median and were mostly too high, most of all in the magnets Fe and FeSn, at 1.7 and 2.6 times the measured."}, "notes": ["BoltzTraP2 interpolated the bands from 327 irreducible k-points. The sums over the Fermi surface are at 300 K, without spin–orbit coupling. The plasma frequency is Drude's, unscreened. All electrons are taken to have one mean free path λ, which isn't calculated. Correlations that make electrons heavier are left out.", "In reality an actinide's 5f bands are much changed by spin–orbit coupling and by correlation, which are left out, so these figures are only a rough guide wherever those bands reach the Fermi level.", "These are the figures of the magnetic order that is given, and can change much with that order.", "The remaining notes are on the crystal's structure and ground state.", "A partly filled 5f shell has several states in r²SCAN, and a calculation can end in one that is up to 0.1 eV per atom above the lowest, with another gap and another ranking of the magnetic orders.", "The ground state's moments on uranium are the spins alone, without the orbital moments that spin–orbit coupling brings. The real moments on uranium, and their order, may be quite different, or they may vanish.", "r²SCAN puts the filled 5f levels of uranium too high and the empty ones too low, which can close a gap, and then makes its magnetic order unreliable.", "Without a U, r²SCAN+rVV10 can turn an insulating sulfide or selenide with moments into a metal, as r²SCAN did GaV₄S₈ in our tests, though most such metals had no gap in HSE06 either.", "r²SCAN+rVV10 can give a metal moments that are too large, or that the real one lacks, and can choose the wrong order."], "caution": "Some of these results are doubtful; see the notes after them.", "structure": {"cell": {"a": 4.025, "b": 15.772, "c": 10.656}, "sites": [["Cs", "4c", 0, 0.2609, 0.25], ["Ni", "4c", 0, 0.5336, 0.25], ["U", "4a", 0, 0, 0], ["Se", "4c", 0, 0.9484, 0.25], ["Se", "8f", 0, 0.3812, 0.5632]], "relaxed_in": "r²SCAN+rVV10", "starting_structure": "a guess, made by putting other elements into another crystal's structure, and relaxing or resizing it with learned potentials"}, "values": {"plasma_frequency_eV": 1.28, "rms_fermi_velocity_1e5_m_per_s": 2.39, "resistivity_times_mean_free_path_1e-16_ohm_m2": 73.7, "lowest_plasma_frequency_eV": 0.09, "highest_plasma_frequency_eV": 2.04, "resistivity_times_mean_free_path_along_best_axis_1e-16_ohm_m2": 29.1, "resistivity_times_mean_free_path_along_worst_axis_1e-16_ohm_m2": null, "spin_polarisation_of_current_percent": 100}, "ground_state": {"method": "r²SCAN+rVV10", "program": "dft", "energy_above_hull_meV_per_atom": 0, "magnetic_order": "ferrimagnetic", "kind_of_order_is_decided_in_this_method": false}, "notes_on_the_results": {"notes": ["The plasma frequency is 2.04 eV along a, 0.86 along c and 0.09 along b, with a root mean square of 1.28.", "The resistivity times λ is 29.1 × 10⁻¹⁶ Ω m² along a, 159 along c and 13000 along b, with a harmonic mean of 73.7. A product of over 999 isn't given as a value, since it is only rough, and the k-mesh's noise can make it far too low.", "The mean plasma frequency is 1.28 eV for the majority spin and 0.00 eV for the minority spin, which add in squares. In these sums the two spins have 0.31 and 0.00 states per eV and atom. With one relaxation time, the current's spin polarisation is 100%, in favour of the majority spin.", "A plasma frequency under 0.2 eV may be mostly the k-mesh's noise.", "The remaining notes are on the crystal's structure and ground state.", "The magnetic order is undecided, since the lowest states are too close to rank with confidence."]}, "run_times": {"this_property": ["r²SCAN+rVV10 single point with band energies, 5 runs (12 atoms, 288 k-points, spin-polarised): from 25 s (bands at 64 k-points) to 1.8 min (bands at 327 k-points) on 16 vCPUs, summing to 5.4 min.", "BoltzTraP2, band interpolation and Boltzmann transport, 3 runs (12 atoms): from 3 s (12 bands, 64 irreducible k-points) to 4 s (12 bands, 327 irreducible k-points) on 4 vCPUs (AMD EPYC), summing to 10 s.", "Together these used 87 vCPU-minutes."]}}